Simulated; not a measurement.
{"formula": "BaAl2P2", "space_group": "P2_1/c", "property": "Bader charges", "method": {"name": "r²SCAN, with Bader's analysis of the density", "program": "our DFT code", "known_error": "In our tests on over 100 crystals, our DFT code's and VASP's mean charges of an element differed by 0.01 e in the median, and by about 0.3 e at most, in perchlorates, where our DFT code's match a calculation with all the electrons."}, "notes": ["A Bader charge is not an oxidation state: in a salt it's usually smaller, and in an alloy it also counts how the atoms share the space.", "Our own script averages the atoms' charges, and gives any maximum of the density on a bond between two like atoms of a non-metal or metalloid to those atoms.", "The remaining notes are on the crystal's structure and ground state.", "The gap in r²SCAN is typically 20 to 30% too narrow, by our tests."], "caution": "The crystal's structure or ground state is in some doubt; see the notes after the results.", "structure": {"cell": {"a": 7.476, "b": 9.712, "c": 7.412, "beta": 115.18}, "sites": [["Ba", "4e", 0.0818, 0.0985, 0.2741], ["Al", "4e", 0.4373, 0.7131, 0.8788], ["Al", "4e", 0.4428, 0.0057, 0.769], ["P", "4e", 0.2388, 0.6797, 0.0613], ["P", "4e", 0.298, 0.1179, 0.9655]], "relaxed_in": "r²SCAN", "starting_structure": "a guess, made by putting other elements into another crystal's structure, and relaxing or resizing it with learned potentials"}, "values": {"mean_charges_e": {"Ba": 1.4, "Al": 1.46, "P": -2.16}, "mean_basin_volumes_Å3": {"Ba": 27.6, "Al": 11.7, "P": 35.4}}, "ground_state": {"method": "r²SCAN", "program": "our DFT code", "energy_above_hull_meV_per_atom": 19, "magnetic_order": "none"}, "notes_on_the_results": {"notes": ["The remaining notes are on the crystal's structure and ground state.", "Learned potentials relaxed some other structures of this formula and put them higher, and DFT didn't calculate them, so one may still be lower."]}, "run_times": {"this_property": ["Our DFT code, r²SCAN single point with Bader charges (20 atoms, 90 k-points): 13 s on 16 vCPUs (AMD EPYC)."]}}